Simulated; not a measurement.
{"reaction": "Ru(dmbd)(CO)2 + HCl → RuH(dmbd)Cl(CO)2", "what": "Oxidative addition in the gas: the metal inserts into the Cl–H bond of HCl.", "abbreviations": {"dmbd": "2,3-dimethylbutadiene, C6H10"}, "about": "One reaction of two uncharged molecules in the gas. The first is a precursor for atomic layer or chemical vapour deposition, a fragment of one or the product of its earlier exchanges, and the other a co-reactant, etchant, by-product or radical that it may meet. Such reactions run where doses overlap, and are only analogues of those on a surface. The reaction was listed by rule, so the same pair may react faster in another way, and its molecules may never have been made. Each is taken as a monomer, though some, such as BH3 and many of Al's, dimerise. Formulas show which atoms are joined, and no multiple bonds.", "method": {"program": "PySCF 2.15.1, in Gaussian basis sets with density fitting. Elements beyond Kr have scalar-relativistic core potentials, and lighter ones no relativity.", "search": "The learned potential OrbMol-v2 searched each molecule's shapes, conformers and spins. It sought the path from random guesses with the bonds half made, and by drawing the free molecules together, and followed each saddle down on both sides. Isomers of one complex are taken to interconvert freely.", "structures": "The lowest few forms of each molecule and the lowest path's saddles were relaxed in ωB97X-D3(BJ), in def2-TZVP with def2-SVP on C and H. So were that path's intermediates, and the reactants' complex and the deepest one where the potential binds them by over 34 kJ/mol, in one whole spin. That functional also gave the harmonic vibrations (by finite differences), the dipoles, the Mayer bond orders and the Hirshfeld charges, whose free atoms are spherical, spin-restricted Hartree–Fock ones.", "energies": "Single points on those structures in def2-TZVPD, with no counterpoise correction. ωB97M-V is the main method, and each molecule has the spin that is lowest in it. Open shells are unrestricted, and so is a singlet saddle, pair's complex or molecule with a partly filled d shell, where ωB97X-D3(BJ) finds that lower. Those states were tested for stability only in that functional, from which the others start. The d⁰ molecules of Cr, Ru and Os were tested too, unless a doubt says otherwise, but are taken as open shells only where all four functionals prefer that by 8 kJ/mol or more, since exact exchange favours it. Other singlet molecules are restricted and untested. r²SCAN has no exact exchange, and usually puts barriers too low. Spin–orbit coupling is left out, but for the levels of free O, OH and halogen atoms, which are from separate first-order PBE0 runs in our DFT code.", "thermal_terms": "Ideal gases at 1 bar, of rigid rotors with unscaled harmonic vibrations, each in one conformer. The entropy of modes under about 100 cm⁻¹ is damped by Grimme's formula. All the methods share these terms.", "rates": "Transition-state theory from the free reactants over each saddle, with Eckart's tunnelling. That is in series with their meeting, as hard spheres 5 Å across, and with the products' parting, by detailed balance with such a meeting (or for a single product, with its falling apart at kT/h). They're forward rates, in the limit of high pressure, with any complex in a steady state. An error of 10 kJ/mol changes one eightfold at 300 °C. The shared entropies' error can be tenfold too, and isn't in the spread."}, "known_errors": ["Against measurements on small molecules, ωB97M-V missed three of our five marks. Its reaction enthalpies are off by 7 kJ/mol on average (8%) in 27 cases with no transition metal, which passed, and by 20 (24%) in 14 with one, which missed. Its 16 rates of abstraction are off threefold on average, which passed. Its 12 other rates are off twentyfold, and their changes between like cases by 106%, which missed. The worst are its only two of transition metals: Ti(NMe2)4 with NH3 is ten million times too slow, for no known reason, and Fe(CO)4 with H2, which changes spin, 20,000 times too fast. Its 20 activation energies are off by 7 kJ/mol (42%), which missed. In that order CCSD(T), which lacks that Ti case, is off by 6%, 16%, elevenfold, eightfold and 21%. Four more cases have no calculated rate. Nearly all the rates are of silanes and germanes, and none is of Mo, W, Ru, Rh or Ir, nor of an exchange between centres, a silylation, an addition to an oxo or a transfer of O.", "In 47 random cases with a rate, most of them small, a separate search from other random starts gave one over ten times higher in 1 (2%), by 300,000 times, and over ten times lower in 2.", "DFT refines only the potential's lowest saddle for a stage, unless that fails. "], "molecules": {"Ru(dmbd)(CO)2": {"spin": "singlet", "charges_e": ["Ru +0.30"], "dipole_D": 3.22, "symmetry_number": 1}, "HCl": {"spin": "singlet", "reacting_bonds": ["Cl–H 1.28 Å, order 0.99"], "charges_e": ["Cl -0.13"], "dipole_D": 1.26, "symmetry_number": 1}, "RuH(dmbd)Cl(CO)2": {"spin": "singlet", "reacting_bonds": ["Ru–Cl 2.46 Å, order 0.82", "Ru–H 1.59 Å, order 0.79"], "charges_e": ["Ru +0.30"], "dipole_D": 6.65, "symmetry_number": 1}}, "the_parted_bond_in_the_product": "Cl–H 3.99 Å, order 0.03", "reaction_enthalpy_at_298_K_kJ_mol": {"ωB97M-V": -110.9, "PW6B95-D3(BJ)": -96.8, "PBE0-D3(BJ)": -96.2, "r²SCAN-D4": -102.3, "range": "14.7 kJ/mol, 14% of their mean size", "signs": "agree"}, "of_which_zero_point_kJ_mol": 10.1, "reaction_entropy_at_298_K_J_mol_K": -156.2, "ωB97M-V_reaction_free_energy_at_1_bar_kJ_mol": {"100 °C": -52.6, "200 °C": -36.9, "300 °C": -21.4, "400 °C": -6.0}, "paths": [{"whole_spin": "singlet", "tries": 200, "path": "The lowest found. A lower one may exist.", "stages": [{"no_saddle_in_DFT": "On the potential the free reactants can fall together into an intermediate with both the old and the new bonds with no barrier. ωB97X-D3(BJ) single points at 21 places on that approach, from +5 to -40 kJ/mol over those molecules in their lowest spins, rise by 6 kJ/mol, so there may be a barrier of up to about that, but a search from their top found no saddle of this reaction."}, {"saddle_between": "an intermediate with both the old and the new bonds and the product, by descents on the potential, whose saddle is like this one", "imaginary_mode_cm-1": "689i", "enthalpy_over_the_free_reactants_at_298_K_kJ_mol": {"ωB97M-V": -31.3, "PW6B95-D3(BJ)": -23.5, "PBE0-D3(BJ)": -31.5, "r²SCAN-D4": -37.0, "range": "13.5 kJ/mol, 44% of their mean size", "signs": "agree"}, "of_which_zero_point_kJ_mol": 1.6, "entropy_at_298_K_J_mol_K": -152.8, "parting": ["Cl–H 1.62 Å, order 0.39"], "forming": ["Ru–Cl 2.50 Å, order 0.59", "Ru–H 1.66 Å, order 0.49"], "charge_on_the_first_reactants_atoms_e": 0.17, "structure_Å": "Ru 0.00 0.00 0.00; C 0.63 1.57 -1.28; H 1.38 2.28 -0.94; H -0.23 2.04 -1.77; C 1.14 0.31 -1.79; C 2.61 0.08 -1.98; H 3.19 0.74 -1.32; H 2.91 -0.96 -1.76; H 2.90 0.31 -3.01; C 0.14 -0.69 -2.06; C -1.22 -0.32 -1.79; H -1.95 -1.13 -1.79; H -1.61 0.65 -2.11; C 0.48 -2.10 -2.48; H 1.47 -2.41 -2.14; H 0.45 -2.17 -3.58; H -0.27 -2.80 -2.08; C 1.35 0.42 1.28; O 2.19 0.72 2.00; C -1.46 0.93 0.94; O -2.32 1.47 1.47; Cl -0.59 -2.24 0.93; H 0.68 -1.49 0.26"}], "lowest_complexes_found": [{"what": "the reactants' complex", "enthalpy_over_the_free_reactants_at_298_K_kJ_mol": {"ωB97M-V": -45.2, "PW6B95-D3(BJ)": -37.5, "PBE0-D3(BJ)": -41.9, "r²SCAN-D4": -42.2, "range": "7.7 kJ/mol, 18% of their mean size", "signs": "agree"}, "entropy_at_298_K_J_mol_K": -134.0, "parting": ["Cl–H 1.28 Å, order 0.95"], "forming": ["Ru–Cl 2.56 Å, order 0.34", "Ru–H 3.08 Å, order 0.00"], "charge_on_the_first_reactants_atoms_e": -0.17}, {"what": "an intermediate with both the old and the new bonds", "enthalpy_over_the_free_reactants_at_298_K_kJ_mol": {"ωB97M-V": -35.0, "PW6B95-D3(BJ)": -30.6, "PBE0-D3(BJ)": -35.8, "r²SCAN-D4": -39.5, "range": "8.9 kJ/mol, 25% of their mean size", "signs": "agree"}, "entropy_at_298_K_J_mol_K": -140.7, "parting": ["Cl–H 1.35 Å, order 0.77"], "forming": ["Ru–Cl 2.67 Å, order 0.35", "Ru–H 1.98 Å, order 0.17"], "charge_on_the_first_reactants_atoms_e": -0.02}]}], "rates": {"°C": [100, 200, 300, 400], "log10_rate_constant_cm3_per_molecule_and_s": {"ωB97M-V": [-10.1, -10.8, -11.2, -11.5], "PW6B95-D3(BJ)": [-11.1, -11.6, -11.9, -12.1], "PBE0-D3(BJ)": [-10.1, -10.8, -11.2, -11.5], "r²SCAN-D4": [-9.6, -10.2, -10.7, -11.1], "range": [1.5, 1.4, 1.2, 1.0]}, "ωB97M-V_log10_chance_per_collision": [-0.7, -1.4, -1.9, -2.2], "ωB97M-V_limited_at_300_°C_by": "a saddle", "ωB97M-V_tunnelling_factor_at_the_highest_saddle": [1.0, 1.0, 1.0, 1.0]}, "doubts": ["A single product has to lose its energy in collisions, so at a reactor's low pressure the rate can be far lower, or the product may fall apart in another way.", "Some of these results are doubtful; see the notes after them."], "notes_on_the_results": {"doubts": ["In ωB97X-D3(BJ) RuH(dmbd)Cl(CO)2 has a singlet form at least 27 kJ/mol lower, in which a new C–H bond has formed, so it may not last.", "On the potential the singlet saddle's descent towards the products stops in a strained form, about 20 kJ/mol over them. The way between the two wasn't sought, so the barrier may be higher.", "A stage of the singlet path has no saddle in DFT, and its rate takes that stage to be no bottleneck.", "Its highest saddle lies below the free reactants in electronic energy, where transition-state theory overstates the rate.", "The product's values are for its lowest isomer, whose new ligands are 161° apart. The path may end in a higher isomer that has them side by side, and no way between the two was sought."]}, "run_times": ["search over shapes, conformers and spins, with the learned potential OrbMol-v2, 3 runs (2 to 23 atoms): 10 to 194 s each on 4 vCPUs (AMD EPYC).", "ωB97X-D3(BJ) relaxations and vibrations, and single points in four functionals, in PySCF (21 atoms): 2,797 s on 8 vCPUs (AMD EPYC).", "ωB97X-D3(BJ) relaxations and vibrations, and single points in four functionals, in PySCF (2 atoms): 8 s on 4 vCPUs (AMD EPYC).", "ωB97X-D3(BJ) relaxations and vibrations, and single points in four functionals, in PySCF (23 atoms): 3,652 s on 16 vCPUs (AMD EPYC).", "search for a reaction's path, with the learned potential OrbMol-v2, 2 runs (23 atoms): 991 to 1,268 s each on 16 vCPUs (AMD EPYC).", "ωB97X-D3(BJ) single points along a path, and a saddle search from its top, in PySCF (23 atoms): 4,508 s on 16 vCPUs (Intel Xeon).", "ωB97X-D3(BJ) saddle search and vibrations, and single points in four functionals, in PySCF (23 atoms): 1,349 s on 16 vCPUs (Intel Xeon).", "ωB97X-D3(BJ) relaxation of a complex, its vibrations, and single points in four functionals, in PySCF, 2 runs (23 atoms): 2,435 to 2,780 s each on 16 vCPUs (AMD EPYC, Intel Xeon)."]}